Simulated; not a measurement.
{"material": "P-3m1 Sb₂Te(0001) on P6₃mc ZnS(0001)A [4H polytype]", "family": "metals on semiconductors and insulators", "design": {"substrate": "ZnS P6_3mc", "film": "Sb2Te", "fit": 1}, "method": "One abrupt interface between two stoichiometric slabs in vacuum, at 0 K, with the film strained to the substrate. Indices are on the axes of each space group's standard setting. Each crystal was relaxed beforehand in r²SCAN+rVV10 in VASP. The learned potential PET-MAD ranked its faces and endings, and with D3 chose the arrangement, and but for magnetic metals and some other magnets set the film's thinning and inner displacements and each slab's far face, which DFT holds as they are. r²SCAN+rVV10 in our DFT code (PAW, 480 eV, dipole correction) relaxed up to 6 Å on each side of the interface, and the same atoms of each slab alone, for up to three pairs of endings. The values are those of the pair with the highest work of separation less the cost of its two cuts, which is the potential's less what the bare slabs gain in DFT. Band edges are those of the unstrained bulk crystals in HSE06, plus any spin–orbit shift from r²SCAN in VASP, lined up by the atoms' potentials in each slab's middle, and followed to the interface along any field there.", "check_against_measurements": {"summary": "The barriers were compared with published measurements on 249 pairs, whatever face was measured and with a pair's two barriers related by its measured gap, and were 0.45 eV off for electrons and 0.53 for holes (root mean square), with the largest misses on wide gaps. Their differences between two substrates under one metal beat predicting none, though for electrons only narrowly without the gaps of over 5 eV, but those between two metals on one substrate didn't: they were 0.44 eV off against 0.38, though 70% of those measured at 0.2 eV or more had the right sign. The works were compared with those of 62 pairs, mostly from liquid drops on ceramics or glass and then raised by 28% (the median by which the solid metals' calculated surface energies exceed their liquids' measured surface tensions), and were 0.76 J/m² too high on average, most of all on nitrides, SiC and diamond, and their differences were worse than predicting none (1.04 against 0.54 J/m²). The dipole is unchecked. Where two metals' barriers were calculated to differ by 0.65 eV or more, the measured difference was typically a third of that, so a ranking of metals is the calculation's, and may not hold in real contacts. The 25 electron barriers that were calculated at 0.6 eV or less, with 1.5 eV or more for holes, were 0.5 eV too low on average. About a fifth of the library was added after this comparison: most of its magnets, ordered alloys and semimetals, every crystal of over 24 atoms, and those with Pr, Nd or a noble gas. Eleven electron barriers with those metals, seven of them Cr's, were then 0.77 eV off, or 0.43 without Cr on BN, which was 2.2 eV too low. Three more were stopped unfinished.", "properties": {"electron barrier": {"bar": "missed, with an error in a change of substrate of 0.63 eV, against a bar of 0.40 and 1.31 for predicting no change", "least_change_taken_as_resolved": "0.65 eV"}, "hole barrier": {"bar": "missed, with an error in a change of substrate of 0.80 eV, against a bar of 0.40 and 1.71 for predicting no change", "least_change_taken_as_resolved": "0.8 eV"}}, "failed": {"a barrier's change between two metals on one substrate": "an error of 0.44 eV, against a bar of 0.40 and 0.38 for predicting no change", "work of separation": "an error in a change of 1.04 J/m², against a bar of 0.45 and 0.54 for predicting no change"}}, "warnings": ["Nothing tests how far the two crystals would react in time, or whether this interface could be grown. Other faces, endings or oxygen contents can give very different values."], "caution": "Some of these results are doubtful; see the notes after them.", "substrate": {"formula": "ZnS", "space_group": "P6_3mc", "lattice_lengths_A": [3.796, 3.796, 12.425], "face": "(0001)A", "cells_in_the_ending": 4, "outer_planes_before_relaxing": "S, Zn₄ at 2.3 Å", "on_the_relaxed_bare_face": "each element's outermost atom lies at a depth of 0.0 Å for S and 1.4 Å for Zn", "hse06_gap_eV": 3.44, "r2scan_rvv10_gap_without_spin_orbit_coupling_eV": 2.73, "spin_orbit_coupling_included": true, "bare_ionisation_energy_eV": 6.96, "bare_electron_affinity_eV": 3.51}, "film": {"formula": "Sb2Te", "space_group": "P-3m1", "lattice_lengths_A": [4.316, 4.316, 17.768], "face": "(0001)", "cells_in_the_ending": 1, "outer_planes_before_relaxing": "Sb, Sb at 1.5 Å", "on_the_relaxed_bare_face": "each element's outermost atom lies at a depth of 0.0 Å for Sb and 7.8 Å for Te", "note": "The lattice lengths are the unstrained crystal's, and the bare levels the strained film's.", "bare_work_function_eV": 4.52}, "fit": "3 cells of Sb₂Te(0001) on 4 of ZnS(0001)A, with [01-10] along [11-20], in 49.9 Å² and 91 atoms; the film is strained by +1.6% and +1.6% in the plane and −2.1% along its normal", "values": {"electron_barrier_eV": 1.42, "hole_barrier_eV": 2.02, "work_of_separation_J_per_m2": 0.51, "shortest_distance_across_A": 2.44, "interface_dipole_eV": -0.42}, "standard_errors": {}, "definitions": {"electron_barrier_eV": "The substrate's conduction edge less the Fermi level.", "hole_barrier_eV": "The Fermi level less the substrate's valence edge.", "work_of_separation_J_per_m2": "The energy to part the interface into two relaxed slabs, with the film still strained.", "shortest_distance_across_A": "The shortest distance between an atom of the substrate and one of the film.", "interface_dipole_eV": "How far joining raises the film's levels against the substrate's, from where a common vacuum level puts them."}, "search": ["the learned potential PET-MAD, with D3's dispersion, relaxed 32 placings of 4 pairs of endings, and has a work of separation of 0.59 J/m² for this one", "ZnS(0001)A is made neutral by a partly filled outer plane, and ends, before relaxing and in 4 cells of its face, in S, Zn₄ at 2.3 Å", "Sb₂Te ends, before relaxing and in one cell of its face, in Sb, Sb at 1.5 Å", "this ZnS is the 4H polytype, with four planes of anions to a repeat"], "other_endings": ["in the same DFT with Sb₂Te ending in Te, Sb at 1.7 Å, which ranks 0.05 J/m² behind: electron barrier 1.08 eV, hole barrier 2.36 eV, dipole +0.03 eV and work of separation 0.46 J/m², with a bare work function of 4.63 eV for Sb₂Te and Sb–S nearest across (its joined cell's furthest atom, of Sb, moved 1.10 Å; less sure, for a rearranged bare slab)", "in the same DFT with ZnS ending in another arrangement of the same planes, which ranks 0.11 J/m² behind: electron barrier 1.43 eV, hole barrier 2.01 eV, dipole −0.40 eV and work of separation 0.35 J/m², with a bare ionisation energy of 6.93 eV for ZnS and Sb–S nearest across (its joined cell's furthest atom, of S, moved 0.47 Å; less sure, for a rearranged bare slab)"], "bonding": "shortest distance across 2.44 Å (Sb–S, the film's atom first); contacts within 1.17 times their covalent radii and 0.7 Å of both atoms' shortest: Sb–S 2.0 per nm² at 2.44 Å, Sb–Zn 6.0 per nm² at 2.69–2.70 Å", "structure": {"cell_A": [[7.592, 0.0, 0.0], [-3.796, 6.575, 0.0], [0.0, 0.0, 53.76]], "symbols": "S S S Zn Zn Zn Zn S S S S Zn Zn Zn Zn S S S S Zn Zn Zn Zn S S S S Zn Zn Zn Zn S S S S Zn Zn Zn Zn S S S S Zn Zn Zn Zn S S S S Zn Zn Zn Zn S S S S Zn Zn Zn Zn S Te Sb Te Sb Te Sb Sb Sb Sb Te Sb Te Sb Te Sb Sb Sb Sb Te Sb Te Sb Te Sb Sb Sb Sb", "substrate_atoms": 64, "positions_from_the_learned_potential_A": [[-3.76, 6.56, 6.8], [-1.9, 3.34, 6.8], [-0.04, 6.56, 6.8], [1.89, 5.92, 7.73], [4.18, 1.98, 7.73], [-1.9, 5.49, 7.69], [-0.38, 1.98, 7.73], [1.9, 5.48, 10.0], [3.79, 2.2, 10.0], [-1.9, 5.48, 10.04], [0.0, 2.2, 10.0], [-3.78, 6.57, 10.79], [-1.9, 3.3, 10.79], [-0.01, 6.57, 10.79], [1.9, 3.29, 10.78], [0.0, 0.0, 13.12], [-1.9, 3.29, 13.12], [0.0, 6.57, 13.12], [1.9, 3.29, 13.12], [5.69, 1.1, 13.9], [3.8, 4.38, 13.9], [1.9, 1.1, 13.9], [0.0, 4.38, 13.9], [5.69, 1.1, 16.23], [3.8, 4.38, 16.23], [1.9, 1.1, 16.23], [0.0, 4.38, 16.23], [0.0, 0.0, 17.01], [-1.9, 3.29, 17.01], [0.0, 6.57, 17.01], [1.9, 3.29, 17.01], [0.0, 0.0, 19.33], [-1.9, 3.29, 19.33], [0.0, 6.57, 19.33], [1.9, 3.29, 19.33], [1.9, 5.48, 20.11], [3.8, 2.19, 20.11], [-1.9, 5.48, 20.11], [0.0, 2.19, 20.11], [1.9, 5.48, 22.44], [3.8, 2.19, 22.44], [-1.9, 5.48, 22.44], [0.0, 2.19, 22.44], [0.0, 0.0, 23.22], [-1.9, 3.29, 23.22], [0.0, 6.57, 23.22], [1.9, 3.29, 23.22], [-0.02, 0.03, 25.55], [5.69, 3.28, 25.57], [0.0, 6.54, 25.56], [1.92, 3.27, 25.56], [5.67, 1.09, 26.33], [3.8, 4.42, 26.29], [1.91, 1.07, 26.31], [0.01, 4.35, 26.31], [5.62, 1.1, 28.7], [3.82, 4.53, 28.63], [1.93, 1.05, 28.65], [0.04, 4.31, 28.67], [-0.02, 0.13, 29.51], [5.66, 3.32, 29.4], [-0.02, 6.49, 29.5], [2.0, 3.28, 29.37], [2.62, 2.86, 31.56], [-1.17, 3.38, 46.96], [-2.43, 5.58, 45.32], [0.1, 5.58, 43.38], [-1.17, 3.39, 41.49], [-2.43, 5.58, 39.84], [0.1, 5.58, 37.36], [-1.12, 3.38, 35.89], [-2.38, 5.67, 33.76], [0.03, 5.83, 32.17], [2.63, 5.58, 46.96], [5.16, 1.2, 45.32], [0.1, 1.2, 43.38], [2.63, 5.58, 41.49], [5.16, 1.2, 39.84], [0.1, 1.19, 37.36], [2.61, 5.54, 35.85], [5.24, 1.14, 33.78], [-0.02, 0.94, 32.16], [2.63, 1.19, 46.96], [1.37, 3.39, 45.32], [3.89, 3.39, 43.38], [2.63, 1.2, 41.49], [1.37, 3.39, 39.84], [3.89, 3.38, 37.36], [2.61, 1.23, 35.85], [1.01, 3.42, 33.56], [4.98, 3.39, 31.98]], "relaxed_positions_A": [[-3.76, 6.56, 6.8], [-1.9, 3.34, 6.8], [-0.04, 6.56, 6.8], [1.89, 5.92, 7.73], [4.18, 1.98, 7.73], [-1.9, 5.49, 7.69], [-0.38, 1.98, 7.73], [1.9, 5.48, 10.0], [3.79, 2.2, 10.0], [-1.9, 5.48, 10.04], [0.0, 2.2, 10.0], [-3.78, 6.57, 10.79], [-1.9, 3.3, 10.79], [-0.01, 6.57, 10.79], [1.9, 3.29, 10.78], [0.0, 0.0, 13.12], [-1.9, 3.29, 13.12], [0.0, 6.57, 13.12], [1.9, 3.29, 13.12], [5.69, 1.1, 13.9], [3.8, 4.38, 13.9], [1.9, 1.1, 13.9], [0.0, 4.38, 13.9], [5.69, 1.1, 16.23], [3.8, 4.38, 16.23], [1.9, 1.1, 16.23], [0.0, 4.38, 16.23], [0.0, 0.0, 17.01], [-1.9, 3.29, 17.01], [0.0, 6.57, 17.01], [1.9, 3.29, 17.01], [0.0, 0.0, 19.33], [-1.9, 3.29, 19.33], [0.0, 6.57, 19.33], [1.9, 3.29, 19.33], [1.9, 5.48, 20.11], [3.8, 2.19, 20.11], [-1.9, 5.48, 20.11], [0.0, 2.19, 20.11], [1.9, 5.48, 22.44], [3.8, 2.19, 22.44], [-1.9, 5.48, 22.44], [0.0, 2.19, 22.44], [0.0, 0.0, 23.22], [-1.9, 3.29, 23.22], [0.0, 6.57, 23.22], [1.9, 3.29, 23.22], [-0.02, 0.02, 25.53], [5.7, 3.28, 25.54], [-0.02, 6.55, 25.55], [1.9, 3.28, 25.54], [5.66, 1.09, 26.33], [3.8, 4.4, 26.27], [1.89, 1.08, 26.34], [0.01, 4.36, 26.35], [5.61, 1.09, 28.68], [3.8, 4.44, 28.58], [1.85, 1.08, 28.66], [0.02, 4.34, 28.69], [-0.07, 0.01, 29.47], [5.65, 3.31, 29.37], [-0.08, 6.55, 29.48], [1.96, 3.28, 29.45], [2.62, 3.31, 31.61], [-1.14, 3.41, 47.23], [-2.4, 5.61, 45.58], [0.13, 5.6, 43.65], [-1.13, 3.41, 41.76], [-2.4, 5.6, 40.11], [0.13, 5.6, 37.62], [-1.14, 3.41, 36.15], [-2.28, 5.65, 33.77], [0.02, 6.1, 32.14], [2.66, 5.6, 47.23], [5.19, 1.23, 45.58], [0.13, 1.22, 43.65], [2.66, 5.6, 41.76], [5.2, 1.22, 40.11], [0.13, 1.22, 37.62], [2.66, 5.58, 36.12], [5.35, 1.14, 33.76], [0.0, 0.64, 32.08], [2.66, 1.22, 47.23], [1.4, 3.42, 45.58], [3.93, 3.41, 43.65], [2.66, 1.22, 41.76], [1.4, 3.41, 40.11], [3.93, 3.41, 37.62], [2.66, 1.23, 36.11], [0.67, 3.4, 33.07], [5.47, 3.39, 32.06]], "largest_force_eV_per_A": 0.036}, "notes_on_the_results": {"known_limit": "Against measurements of liquid metals on crystals with a gap, this method's works of separation did worse than predicting no change. They are those of ideal, clean faces, and can be many times the measured ones, above all on diamond, SiC and nitrides. ", "warnings": ["ZnS's bare levels, and so the dipole, are those of its partly filled plane, and may be far from a real surface's. So may the line-up, where the crystals hardly bond.", "Sb₂Te has few states at its Fermi level, which its faces, strain or doping can therefore move, and it's calculated without spin–orbit coupling.", "The joined cell has rearranged, moving an atom of Sb in Sb₂Te by 1.6 Å, and another search could end elsewhere.", "Alone, the slab of ZnS has rearranged, moving an atom of S by 2.3 Å. Its bare levels are that slab's, and the work is measured against it."]}, "run_times": ["structure search with the learned potential PET-MAD and D3 (91 atoms): 223 s on 16 vCPUs (AMD EPYC).", "r²SCAN+rVV10 potentials and edges of a bulk crystal in our DFT code (8 atoms): 7 s on 16 vCPUs (AMD EPYC).", "HSE06 band edges of a bulk crystal in our DFT code (8 atoms): 20 s on 16 vCPUs (Intel Xeon).", "r²SCAN+rVV10 relaxation of a slab in our DFT code, 7 runs (27 to 91 atoms): 26 to 451 s each on 16 vCPUs (AMD EPYC, Intel Xeon).", "r²SCAN+rVV10 single point of a slab in our DFT code, 5 runs (64 to 91 atoms): 215 to 618 s each on 60 vCPUs (AMD EPYC, Intel Xeon).", "r²SCAN+rVV10 single point of a slab in our DFT code, 2 runs (27 atoms): 132 to 133 s each on 16 vCPUs (AMD EPYC, Intel Xeon)."]}